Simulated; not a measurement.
{"formula": "Mg3Ag2Al", "space_group": "Fd-3m", "property": "orbital make-up of the electronic states", "method": {"name": "r²SCAN, with Löwdin's projections of the states", "program": "our DFT code", "known_error": "In our tests on 61 crystals, our DFT code and VASP agreed within 0.05 eV on a centre and 1 point on a share nine times in ten, but another choice of orbitals often changes a share by 10 to 60% of itself, and typically moves a centre by 0.1 eV, or by 0.3 for an early metal's d and 0.7 for a metal's p."}, "notes": ["Our DFT code projects the states on free atoms' orbitals, made orthogonal by Löwdin's method, and our own script averages over energy, so counts and shares are approximate.", "A shell's centre is the mean energy of the middle 80% of its filled states, over all its element's atoms, and its marks are the means around their 10% and 90% points. Its count includes its share of the bonds, so a formally empty shell has one too.", "Energies are from the Fermi level, and states are counted down to −12 eV, or −17 for Al 3p. A shell may have gaps between its marks, so its centre is a mean and needn't be a level. Weight in a distant band can pull a mark far out, and the centre too.", "Densities of states are of both spins, and are converged to about 5%, except beside narrow peaks and in dips. Those at the Fermi level are averaged over about 0.1 eV, so beside a steep edge they take in its tail."], "caution": "Some of these results are doubtful; see the notes after them.", "values": {"filled_shells": {"Ag 4d": {"electrons_per_atom": 9.8, "centre_eV": -5.9, "lower_mark_eV": -6.7, "upper_mark_eV": -5.0}, "Al 3p": {"electrons_per_atom": 3.3, "centre_eV": -3.24, "lower_mark_eV": -6.7, "upper_mark_eV": -0.6}}, "states_at_the_fermi_level_per_eV_per_atom": 0.28, "mean_states_per_eV_per_atom_in_ranges_from_the_fermi_level": {"−1.5 to 0 eV": 0.3, "−0.3 to 0 eV": 0.21, "0 to 0.3 eV": 0.29, "0 to 1.5 eV": 0.32}, "shares_at_the_fermi_level_percent": {"Al 3p": 31, "Ag 4d": 7, "the rest": 62}, "states_at_the_fermi_level_per_eV_per_atom_of_its_element": {"Ag 4d": 0.057, "Al 3p": 0.53}}, "structure": {"origin_choice": 2, "cell": {"a": 12.212}, "sites": [["Mg", "48f", 0.4279, 0.125, 0.125], ["Ag", "32e", 0.2134, 0.2134, 0.2134], ["Al", "16c", 0, 0, 0]], "relaxed_in": "r²SCAN", "starting_structure": "a guess, made by putting other elements into another crystal's structure, and relaxing or resizing it with learned potentials"}, "ground_state": {"method": "r²SCAN", "program": "our DFT code", "energy_above_hull_meV_per_atom": 0, "magnetic_order": "none"}, "notes_on_the_results": {"notes": ["Within 1.5 eV of the Fermi level the density of states, per eV and atom and averaged over about 0.1 eV, is highest (0.45) at −1.45 eV. It stays above half of that from −2.93 to −0.38 eV, which reaches beyond those 1.5 eV. Within 1.5 eV of the Fermi level it is lowest (0.19) at −0.10 eV.", "The rest of the states lies in shells that aren't named, such as most elements' outer s, or in no orbital, as between the atoms. At the Fermi level it is so large that the named shells are a poor description. Most metals' empty p shells aren't projected on, so their neighbours' counts and shares take in part of that weight.", "The remaining notes are on the crystal's structure and ground state.", "Learned potentials relaxed some other structures of this formula and put them higher, and DFT didn't calculate them, so one may still be lower."]}, "run_times": {"this_property": ["Our DFT code, r²SCAN single point with density of states (24 atoms, 5×5×5 k-mesh, 10×10×10 k-mesh for the density of states): 26 s on 16 vCPUs (AMD EPYC)."]}}